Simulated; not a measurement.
{"material": "perovskite CaTiO₃ with 2 La for Ca and 2 Sc for Ti in 8 formula units, with its cations in a quasi-random order, stress-free", "wanted": "its energy against competing phases", "series": ["perovskite ATiO₃ with 2 La for A and 2 Sc for Ti in 8 formula units, with its cations in a quasi-random order, stress-free: A changes", "perovskite CaTiO₃ with 2 La for Ca and 2 M for Ti in 8 formula units, with its cations in a quasi-random order, stress-free: M changes", "perovskite CaTiO₃ with 2 La for Ca in 8 formula units, made neutral, with its cations in a quasi-random order, stress-free: what makes it neutral changes", "perovskite CaTiO₃ with n times 1 La for Ca and 1 Sc for Ti, with its cations in a quasi-random order, stress-free: the share changes", "perovskite CaTiO₃ with 2 M for Ca and 2 Sc for Ti in 8 formula units, with its cations in a quasi-random order, stress-free: M changes"], "method": "Plane-wave PAW DFT in VASP 6.6.1 (a patched build, r10), at 0 K and without spin, in a neutral periodic cell, Ca₆La₂Ti₆Sc₂O₂₄. It has a cutoff of 600 eV, mostly the GW potentials, a correction for Pulay stress, and 8 k-points, moved a quarter of a step off Γ. Its cations' order is the one in that cell whose pair correlations are nearest to a random alloy's. The learned potential PET-MAD searched for distortions from 34 shaken starts, and PBEsol relaxed its lowest 3 minima and went on from the lowest. As the cell repeats, its added La and Sc atoms form endless rows of sites under 4 Å apart. Each functional relaxed the atoms and the lattice itself, and went on downhill wherever a vibration at Γ was unstable, alone or with a strain, whose stiffness was taken from the learned potential. So only distortions with this cell's period were tried. Each other phase has its own search and relaxations, in a cell and on a k-mesh of its own. HSE06's energies are for the r²SCAN+rVV10 structures, as PBEsol's on a fine k-mesh plus the hybrid's change from it on a coarse one.", "definitions": "A formula unit is that of the undoped host, CaTiO₃, with its share of any added or missing atoms. Energies have no zero-point or thermal part, and no surfaces. A cell's framework is the bonds of the cations on Ti's sites, up to 1.3 times each one's mean length. The cell counts as its phase while it keeps most of the ideal framework's bonds, gains few others, and keeps roughly its shape, so it may be tilted, distorted, or rebuilt around a dopant. Coordinations are Hoppe's effective ones. Other compounds of these elements, which weren't tried, may lie lower.", "known_errors": ["These energies have no check against measurements for such oxides.", "In four cases, finer k-meshes moved these energies by up to 1.5 meV per formula unit (6% of that difference), and HSE06's by up to 4 meV (1% of that one).", "A doped cell is one arrangement, and not an average over them. So the arrangement, and the cell's shape, can decide the sign of a change, and of a trend with the share.", "The learned potential slightly favours polar forms. Of the first 135 cells that were searched again from another seed, two ended lower, by 1 and 4 meV per formula unit. "], "a_formula_unit_could_split_into": {"perovskite CaTiO₃": 0.75, "perovskite LaScO₃": 0.25}, "its energy over the compounds into which it could split, in meV per formula unit": {"r²SCAN+rVV10": 70.5, "PBEsol": 57.5, "LDA": 69.7, "HSE06": 61.7, "methods_agree_on_the_sign": "yes"}, "each_phase_in_r²SCAN+rVV10": {"perovskite": {"space_group": "P1", "a_b_c_A": [3.87, 3.873, 3.889], "volume_per_formula_unit_A3": 58.28, "mean_bond_A_and_coordination": {"La": [2.526, 7.9], "Ca": [2.475, 7.2], "Ti": [1.954, 5.7], "Sc": [2.06, 5.9]}, "framework's_bonds": {"ideal": 48, "lost": 0, "new": 0}, "largest_shift_from_an_ideal_site_A": 0.62, "HSE06_gap_eV": 3.74}, "perovskite CaTiO₃": {"space_group": "Pnma", "a_b_c_A": [3.813, 3.813, 3.802], "volume_per_formula_unit_A3": 55.25, "mean_bond_A_and_coordination": {"Ca": [2.462, 7.7], "Ti": [1.953, 6.0]}, "framework's_bonds": {"ideal": 24, "lost": 0, "new": 0}, "largest_shift_from_an_ideal_site_A": 0.44, "HSE06_gap_eV": 3.97}, "perovskite LaScO₃": {"space_group": "Pnma", "a_b_c_A": [4.045, 4.045, 4.036], "volume_per_formula_unit_A3": 66.01, "mean_bond_A_and_coordination": {"La": [2.518, 6.6], "Sc": [2.098, 6.0]}, "framework's_bonds": {"ideal": 24, "lost": 0, "new": 0}, "largest_shift_from_an_ideal_site_A": 0.58, "HSE06_gap_eV": 5.87}}, "run_times": ["a search with the learned potential PET-MAD, 3 runs (20 to 40 atoms): 70 to 265 s each on 16 vCPUs (AMD EPYC).", "PBEsol relaxation in VASP, 4 runs (40 atoms): 273 to 517 s each on 32 vCPUs (AMD EPYC).", "PBEsol forces on displaced atoms in VASP, 13 runs (40 atoms): 1,168 to 2,563 s each on 32 vCPUs (AMD EPYC, Intel Xeon).", "r²SCAN+rVV10 relaxation in VASP, 2 runs (40 atoms): 771 to 1,307 s each on 32 vCPUs (AMD EPYC, Intel Xeon).", "PBEsol permittivity and Born charges by perturbation theory in VASP, 2 runs (40 atoms): 1,751 to 2,578 s each on 32 vCPUs (AMD EPYC, Intel Xeon).", "r²SCAN+rVV10 forces on displaced atoms in VASP, 8 runs (40 atoms): 671 to 1,534 s each on 32 vCPUs (AMD EPYC, Intel Xeon).", "r²SCAN+rVV10 relaxation under constant forces in VASP, 7 runs (40 atoms): 747 to 2,272 s each on 32 vCPUs (AMD EPYC, Intel Xeon).", "r²SCAN+rVV10 levels on a fine mesh in VASP (40 atoms): 4,413 s on 32 vCPUs (AMD EPYC).", "PBEsol relaxation under constant forces in VASP, 3 runs (40 atoms): 409 to 1,208 s each on 32 vCPUs (AMD EPYC, Intel Xeon).", "PBEsol levels on a fine mesh in VASP, 2 runs (40 atoms): 451 to 555 s each on 32 vCPUs (Intel Xeon).", "LDA relaxation in VASP (40 atoms): 1,297 s on 32 vCPUs (Intel Xeon).", "LDA forces on displaced atoms in VASP, 3 runs (40 atoms): 1,504 to 2,989 s each on 32 vCPUs (AMD EPYC, Intel Xeon).", "LDA permittivity and Born charges by perturbation theory in VASP (40 atoms): 2,009 s on 32 vCPUs (AMD EPYC).", "LDA relaxation under constant forces in VASP, 3 runs (40 atoms): 507 to 1,325 s each on 32 vCPUs (AMD EPYC, Intel Xeon).", "LDA levels on a fine mesh in VASP (40 atoms): 527 s on 32 vCPUs (AMD EPYC).", "HSE06 single point in VASP, 3 runs (20 to 40 atoms): 379 to 829 s each on 32 vCPUs (AMD EPYC).", "dielectric-dependent hybrid single point in VASP (40 atoms): 1,042 s on 32 vCPUs (AMD EPYC).", "PBEsol relaxation in VASP, 4 runs (20 atoms): 103 to 726 s each on 16 vCPUs (AMD EPYC, Intel Xeon).", "PBEsol forces on displaced atoms in VASP, 4 runs (20 atoms): 582 to 1,097 s each on 16 vCPUs (AMD EPYC).", "r²SCAN+rVV10 relaxation in VASP, 2 runs (20 atoms): 630 to 643 s each on 16 vCPUs (AMD EPYC, Intel Xeon).", "PBEsol permittivity and Born charges by perturbation theory in VASP, 2 runs (20 atoms): 872 to 2,696 s each on 16 vCPUs (AMD EPYC).", "r²SCAN+rVV10 forces on displaced atoms in VASP, 5 runs (20 atoms): 498 to 1,093 s each on 16 vCPUs (AMD EPYC, Intel Xeon).", "LDA relaxation in VASP, 2 runs (20 atoms): 141 to 294 s each on 16 vCPUs (AMD EPYC).", "LDA forces on displaced atoms in VASP, 3 runs (20 atoms): 151 to 623 s each on 16 vCPUs (AMD EPYC).", "PBEsol levels on a fine mesh in VASP, 2 runs (20 atoms): 107 to 169 s each on 16 vCPUs (AMD EPYC, Intel Xeon)."]}